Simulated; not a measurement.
{"series": "Reactions with Zn(C2H5)2 in the gas: exchange of ligands, by its Zn–C2H5, at a precursor's N(CH3)2", "what_changes": "the precursor, which may be a fragment of one or the product of its earlier exchanges, and may never have been made", "about": "These values are gathered from the members' own records, and the series may have further members that aren't given here. A pair of members is compared in the methods that have both. The methods disagree on it if two put it in opposite orders, each by more than any stated margin, and it's otherwise too close to tell if one is within that margin. Signs are counted likewise. A percentage is null where the mean size is within the margin. Agreement between methods doesn't show that they're right.", "quantities": [{"quantity": "the reaction's enthalpy at 298 K, in kJ/mol", "methods_and_checks": ["Single points in def2-TZVPD in PySCF, on ωB97X-D3(BJ) structures (or in a few cases ωB97X-V's) that the learned potential OrbMol-v2 proposed, with harmonic thermal terms. Each is one reaction of free molecules in the gas, which was listed by rule, and the pair may react faster in another way. Against measurements on small molecules, ωB97M-V missed three of our five marks. Its reaction enthalpies are off by 7 kJ/mol on average (8%) in 27 cases with no transition metal, which passed, and by 20 (24%) in 14 with one, which missed. Its 16 rates of abstraction are off threefold on average, which passed. Its 12 other rates are off twentyfold, and their changes between like cases by 106%, which missed. The worst are its only two of transition metals: Ti(NMe2)4 with NH3 is ten million times too slow, for no known reason, and Fe(CO)4 with H2, which changes spin, 20,000 times too fast. Its 20 activation energies are off by 7 kJ/mol (42%), which missed. In that order CCSD(T), which lacks that Ti case, is off by 6%, 16%, elevenfold, eightfold and 21%. Four more cases have no calculated rate. Nearly all the rates are of silanes and germanes, and none is of Mo, W, Ru, Rh or Ir, nor of an exchange between centres, a silylation, an addition to an oxo or a transfer of O."], "members": [{"member": "Hf(N(CH3)2)3Cp + Zn(C2H5)2 → Hf(N(CH3)2)2(C2H5)Cp + Zn(N(CH3)2)(C2H5) (Cp is cyclopentadienyl, C5H5)", "note": "Its own record has doubts.", "ωB97M-V": 65.1, "PW6B95-D3(BJ)": 65.3, "PBE0-D3(BJ)": 65.1, "r²SCAN-D4": 64.8}, {"member": "Hf(N(CH3)2)4 + Zn(C2H5)2 → Hf(N(CH3)2)3(C2H5) + Zn(N(CH3)2)(C2H5)", "ωB97M-V": 70.5, "PW6B95-D3(BJ)": 69.4, "PBE0-D3(BJ)": 70.7, "r²SCAN-D4": 68.7}, {"member": "Mo(N(CH3)2)4 + Zn(C2H5)2 → Mo(N(CH3)2)3(C2H5) + Zn(N(CH3)2)(C2H5)", "note": "Its own record has doubts.", "ωB97M-V": 59.5, "PW6B95-D3(BJ)": 59.9, "PBE0-D3(BJ)": 59.8, "r²SCAN-D4": 58.4}, {"member": "Nb((CH3)3CN)(N(CH3)2)3 + Zn(C2H5)2 → Nb((CH3)3CN)(N(CH3)2)2(C2H5) + Zn(N(CH3)2)(C2H5)", "ωB97M-V": 60.7, "PW6B95-D3(BJ)": 64.6, "PBE0-D3(BJ)": 61.2, "r²SCAN-D4": 61.4}, {"member": "Sb(N(CH3)2)3 + Zn(C2H5)2 → Sb(N(CH3)2)2(C2H5) + Zn(N(CH3)2)(C2H5)", "ωB97M-V": -7.0, "PW6B95-D3(BJ)": -6.0, "PBE0-D3(BJ)": -8.0, "r²SCAN-D4": -7.3}, {"member": "Sc(N(CH3)2)3 + Zn(C2H5)2 → Sc(N(CH3)2)2(C2H5) + Zn(N(CH3)2)(C2H5)", "ωB97M-V": 75.5, "PW6B95-D3(BJ)": 75.7, "PBE0-D3(BJ)": 76.0, "r²SCAN-D4": 71.2}, {"member": "Si(CH3)3(N(CH3)2) + Zn(C2H5)2 → Si(CH2CH3)(CH3)3 + Zn(N(CH3)2)(C2H5)", "ωB97M-V": 19.8, "PW6B95-D3(BJ)": 18.5, "PBE0-D3(BJ)": 16.1, "r²SCAN-D4": 14.5}, {"member": "SiH(N(CH3)2)3 + Zn(C2H5)2 → SiH(CH2CH3)(N(CH3)2)2 + Zn(N(CH3)2)(C2H5)", "ωB97M-V": 33.0, "PW6B95-D3(BJ)": 31.1, "PBE0-D3(BJ)": 29.4, "r²SCAN-D4": 27.6}, {"member": "SiH3N(CH3)2 + Zn(C2H5)2 → SiH3CH2CH3 + Zn(N(CH3)2)(C2H5)", "ωB97M-V": 12.1, "PW6B95-D3(BJ)": 11.7, "PBE0-D3(BJ)": 9.1, "r²SCAN-D4": 6.6}, {"member": "Sn(N(CH3)2)4 + Zn(C2H5)2 → Sn(N(CH3)2)3(C2H5) + Zn(N(CH3)2)(C2H5)", "note": "Its own record has doubts.", "ωB97M-V": -20.3, "PW6B95-D3(BJ)": -20.9, "PBE0-D3(BJ)": -23.1, "r²SCAN-D4": -24.0}, {"member": "Ta((CH3)3CN)(N(CH3)2)3 + Zn(C2H5)2 → Ta((CH3)3CN)(N(CH3)2)2(C2H5) + Zn(N(CH3)2)(C2H5)", "ωB97M-V": 62.4, "PW6B95-D3(BJ)": 65.8, "PBE0-D3(BJ)": 62.0, "r²SCAN-D4": 61.7}, {"member": "Ti(N(CH3)2)2Cl2 + Zn(C2H5)2 → Ti(N(CH3)2)(C2H5)Cl2 + Zn(N(CH3)2)(C2H5)", "ωB97M-V": 79.9, "PW6B95-D3(BJ)": 84.7, "PBE0-D3(BJ)": 84.1, "r²SCAN-D4": 86.0}, {"member": "Ti(N(CH3)2)3Cp + Zn(C2H5)2 → Ti(N(CH3)2)2(C2H5)Cp + Zn(N(CH3)2)(C2H5) (Cp is cyclopentadienyl, C5H5)", "note": "Its own record has doubts.", "ωB97M-V": 52.2, "PW6B95-D3(BJ)": 56.1, "PBE0-D3(BJ)": 56.3, "r²SCAN-D4": 59.5}, {"member": "Ti(N(CH3)2)4 + Zn(C2H5)2 → Ti(N(CH3)2)3(C2H5) + Zn(N(CH3)2)(C2H5)", "ωB97M-V": 66.2, "PW6B95-D3(BJ)": 66.7, "PBE0-D3(BJ)": 69.7, "r²SCAN-D4": 69.5}, {"member": "V(N(CH3)2)4 + Zn(C2H5)2 → V(N(CH3)2)3(C2H5) + Zn(N(CH3)2)(C2H5)", "ωB97M-V": 63.8, "PW6B95-D3(BJ)": 66.6, "PBE0-D3(BJ)": 66.2, "r²SCAN-D4": 67.2}, {"member": "Zr(N(CH3)2)4 + Zn(C2H5)2 → Zr(N(CH3)2)3(C2H5) + Zn(N(CH3)2)(C2H5)", "ωB97M-V": 70.5, "PW6B95-D3(BJ)": 69.6, "PBE0-D3(BJ)": 71.5, "r²SCAN-D4": 69.5}], "agreement": {"margin": 4.0, "all methods": {"on_each_member's_sign": {"agree": 16, "disagree": 0}, "on_each_pair's_order": {"agree": 93, "disagree": 0, "too_close_to_tell": 27}}, "PW6B95-D3(BJ) against ωB97M-V": {"on_each_member's_sign": {"agree": 16, "disagree": 0}, "on_each_pair's_order": {"agree": 100, "disagree": 0, "too_close_to_tell": 20}, "mean_difference": 0.931, "mean_absolute_difference_as_percent_of_the_mean_size": 3.3, "mean_absolute_difference_in_changes_between_members_as_percent_of_their_mean_size": 7.4}, "PBE0-D3(BJ) against ωB97M-V": {"on_each_member's_sign": {"agree": 16, "disagree": 0}, "on_each_pair's_order": {"agree": 105, "disagree": 0, "too_close_to_tell": 15}, "mean_difference": 0.137, "mean_absolute_difference_as_percent_of_the_mean_size": 3.8, "mean_absolute_difference_in_changes_between_members_as_percent_of_their_mean_size": 9.0}, "r²SCAN-D4 against ωB97M-V": {"on_each_member's_sign": {"agree": 16, "disagree": 0}, "on_each_pair's_order": {"agree": 96, "disagree": 0, "too_close_to_tell": 24}, "mean_difference": -0.537, "mean_absolute_difference_as_percent_of_the_mean_size": 6.1, "mean_absolute_difference_in_changes_between_members_as_percent_of_their_mean_size": 13.7}}}, {"quantity": "the enthalpy of the fastest path's highest saddle over the free reactants at 298 K, in kJ/mol", "methods_and_checks": ["Single points in def2-TZVPD in PySCF, on ωB97X-D3(BJ) structures (or in a few cases ωB97X-V's) that the learned potential OrbMol-v2 proposed, with harmonic thermal terms. Each is one reaction of free molecules in the gas, which was listed by rule, and the pair may react faster in another way. Against measurements on small molecules, ωB97M-V missed three of our five marks. Its reaction enthalpies are off by 7 kJ/mol on average (8%) in 27 cases with no transition metal, which passed, and by 20 (24%) in 14 with one, which missed. Its 16 rates of abstraction are off threefold on average, which passed. Its 12 other rates are off twentyfold, and their changes between like cases by 106%, which missed. The worst are its only two of transition metals: Ti(NMe2)4 with NH3 is ten million times too slow, for no known reason, and Fe(CO)4 with H2, which changes spin, 20,000 times too fast. Its 20 activation energies are off by 7 kJ/mol (42%), which missed. In that order CCSD(T), which lacks that Ti case, is off by 6%, 16%, elevenfold, eightfold and 21%. Four more cases have no calculated rate. Nearly all the rates are of silanes and germanes, and none is of Mo, W, Ru, Rh or Ir, nor of an exchange between centres, a silylation, an addition to an oxo or a transfer of O."], "members": [{"member": "Sb(N(CH3)2)3 + Zn(C2H5)2 → Sb(N(CH3)2)2(C2H5) + Zn(N(CH3)2)(C2H5)", "ωB97M-V": 40.9, "PW6B95-D3(BJ)": 35.6, "PBE0-D3(BJ)": 37.6, "r²SCAN-D4": 30.1}, {"member": "Si(CH3)3(N(CH3)2) + Zn(C2H5)2 → Si(CH2CH3)(CH3)3 + Zn(N(CH3)2)(C2H5)", "ωB97M-V": 121.6, "PW6B95-D3(BJ)": 115.3, "PBE0-D3(BJ)": 121.0, "r²SCAN-D4": 117.9}, {"member": "SiH(N(CH3)2)3 + Zn(C2H5)2 → SiH(CH2CH3)(N(CH3)2)2 + Zn(N(CH3)2)(C2H5)", "ωB97M-V": 81.8, "PW6B95-D3(BJ)": 75.4, "PBE0-D3(BJ)": 80.9, "r²SCAN-D4": 80.5}, {"member": "SiH3N(CH3)2 + Zn(C2H5)2 → SiH3CH2CH3 + Zn(N(CH3)2)(C2H5)", "ωB97M-V": 64.3, "PW6B95-D3(BJ)": 61.3, "PBE0-D3(BJ)": 58.2, "r²SCAN-D4": 56.6}, {"member": "Sn(N(CH3)2)4 + Zn(C2H5)2 → Sn(N(CH3)2)3(C2H5) + Zn(N(CH3)2)(C2H5)", "note": "Its own record has doubts.", "ωB97M-V": -15.8, "PW6B95-D3(BJ)": -20.8, "PBE0-D3(BJ)": -14.4, "r²SCAN-D4": -21.7}, {"member": "Ti(N(CH3)2)3Cp + Zn(C2H5)2 → Ti(N(CH3)2)2(C2H5)Cp + Zn(N(CH3)2)(C2H5) (Cp is cyclopentadienyl, C5H5)", "note": "Its own record has doubts.", "ωB97M-V": 70.4, "PW6B95-D3(BJ)": 64.1, "PBE0-D3(BJ)": 74.1, "r²SCAN-D4": 72.1}], "agreement": {"margin": 4.0, "all methods": {"on_each_member's_sign": {"agree": 6, "disagree": 0}, "on_each_pair's_order": {"agree": 14, "disagree": 0, "too_close_to_tell": 1}}, "PW6B95-D3(BJ) against ωB97M-V": {"on_each_member's_sign": {"agree": 6, "disagree": 0}, "on_each_pair's_order": {"agree": 14, "disagree": 0, "too_close_to_tell": 1}, "mean_difference": -5.38, "mean_absolute_difference_as_percent_of_the_mean_size": 8.2, "mean_absolute_difference_in_changes_between_members_as_percent_of_their_mean_size": 2.7}, "PBE0-D3(BJ) against ωB97M-V": {"on_each_member's_sign": {"agree": 6, "disagree": 0}, "on_each_pair's_order": {"agree": 15, "disagree": 0}, "mean_difference": -0.967, "mean_absolute_difference_as_percent_of_the_mean_size": 4.1, "mean_absolute_difference_in_changes_between_members_as_percent_of_their_mean_size": 7.8}, "r²SCAN-D4 against ωB97M-V": {"on_each_member's_sign": {"agree": 6, "disagree": 0}, "on_each_pair's_order": {"agree": 15, "disagree": 0}, "mean_difference": -4.62, "mean_absolute_difference_as_percent_of_the_mean_size": 7.9, "mean_absolute_difference_in_changes_between_members_as_percent_of_their_mean_size": 10.3}}}]}